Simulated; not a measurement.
{"material": "P4/nmm BiOI(001) on C2/m Gd₃BiO₃(100)", "family": "junctions of semiconductors and insulators", "design": {"substrate": "Gd3BiO3", "film": "BiOI", "fit": 1}, "method": "One abrupt interface between two stoichiometric slabs in vacuum, at 0 K, with the film strained to the substrate. Indices are on the axes of each space group's standard setting. Each crystal was relaxed beforehand in r²SCAN+rVV10 in VASP. The learned potential PET-MAD ranked its faces and endings, and with D3 chose the arrangement, and but for magnetic metals and some other magnets set the film's thinning and inner displacements and each slab's far face, which DFT holds as they are. r²SCAN+rVV10 in our DFT code (PAW, 480 eV, dipole correction) relaxed up to 6 Å on each side of the interface, and the same atoms of each slab alone, for up to three pairs of endings. The values are those of the pair with the highest work of separation less the cost of its two cuts, which is the potential's. Band edges are those of the unstrained bulk crystals in HSE06, plus any spin–orbit shift, lined up by the atoms' potentials in each slab's middle, and followed to the interface along any field there. The spin–orbit shifts of Gd₃BiO₃ and BiOI are HSE06's own, on that build. They're how far the whole zone's edges move, against the mean potential, when the coupling is turned on.", "check_against_measurements": {"summary": "The valence offsets were compared with published measurements on 103 pairs, whatever face was measured, and the conduction offsets on 40, many of them derived from measured gaps. They were 0.91 and 0.93 eV off (root mean square). Half of the valence offsets were within 0.38 eV, but 19 missed by over 1 eV, and the worst by 3.9 eV. Sorted afterwards, those with a face that is said to be made neutral by a partly filled plane, or with a warning of a field, did no better than predicting no change, and those with a gap of over 6 eV were about 1.2 eV off. The work and the dipole are unchecked. About a fifth of the library was added after this comparison: most of its magnets, ordered alloys and semimetals, every crystal of over 24 atoms, and those with Pr, Nd or a noble gas.", "properties": {"valence offset": {"bar": "missed, with a mean error in a change of 0.92 eV, against a bar of 0.35 and 1.76 for predicting no change", "least_change_taken_as_resolved": "0.95 eV"}, "conduction offset": {"bar": "missed, with a mean error in a change of 0.70 eV, against a bar of 0.35 and 1.42 for predicting no change", "least_change_taken_as_resolved": "0.95 eV"}}}, "known_limit": "Where our DFT code holds a lanthanide's 4f shell in the core, it uses pslibrary's PAW files with an added f projector. That projector was set by agreement with VASP, so a repeat in VASP isn't wholly independent. Our DFT code often warns that a k-mesh, which is shifted off Γ, lacks the crystal's symmetry. For 107 bulk crystals with that warning, the HSE06 gaps were within 0.1 eV of VASP's. Its effect on the slabs is untested.", "warnings": ["The 4f electrons of Gd are held in the core, as for a trivalent atom, by pslibrary's PAW files with an added f projector that was set by agreement with VASP.", "Nothing tests how far the two crystals would react in time, or whether this interface could be grown. Other faces, endings or oxygen contents can give very different values."], "caution": "Some of these results are doubtful; see the notes after them.", "substrate": {"formula": "Gd3BiO3", "space_group": "C2/m", "lattice_lengths_A": [13.196, 3.935, 11.794], "face": "(100)", "cells_in_the_ending": 1, "outer_planes_before_relaxing": "O, Gd₂Bi at 0.7 Å, GdO at 1.1 Å, O at 1.5 Å", "on_the_relaxed_bare_face": "each element's outermost atom lies at a depth of 0.0 Å for O, 0.4 Å for Bi and 0.7 Å for Gd", "hse06_gap_eV": 0.63, "r2scan_rvv10_gap_without_spin_orbit_coupling_eV": 0.48, "spin_orbit_coupling_included": true, "bare_ionisation_energy_eV": 2.58, "bare_electron_affinity_eV": 1.95}, "film": {"formula": "BiOI", "space_group": "P4/nmm", "lattice_lengths_A": [3.995, 3.995, 9.234], "face": "(001)", "cells_in_the_ending": 1, "outer_planes_before_relaxing": "I, Bi at 1.8 Å", "on_the_relaxed_bare_face": "each element's outermost atom lies at a depth of 0.0 Å for I, 1.9 Å for Bi and 3.1 Å for O", "note": "The lattice lengths are the unstrained crystal's, and the bare levels the strained film's.", "hse06_gap_eV": 1.89, "r2scan_rvv10_gap_without_spin_orbit_coupling_eV": 1.91, "spin_orbit_coupling_included": true, "bare_ionisation_energy_eV": 6.81, "bare_electron_affinity_eV": 4.92}, "fit": "3 cells of BiOI(001) on 1 of Gd₃BiO₃(100), with [100] along [010], in 46.4 Å² and 92 atoms; the film is strained by −1.5% and −1.6% in the plane and +3.6% along its normal", "values": {"valence_offset_eV": null, "conduction_offset_eV": null, "work_of_separation_J_per_m2": 0.48, "shortest_distance_across_A": 3.3, "interface_dipole_eV": null, "alignment": null}, "standard_errors": {"valence_offset_eV": null, "conduction_offset_eV": null, "interface_dipole_eV": null}, "definitions": {"valence_offset_eV": "The film's valence edge less the substrate's.", "conduction_offset_eV": "The film's conduction edge less the substrate's.", "work_of_separation_J_per_m2": "The energy to part the interface into two relaxed slabs, with the film still strained.", "shortest_distance_across_A": "The shortest distance between an atom of the substrate and one of the film.", "interface_dipole_eV": "How far joining raises the film's levels against the substrate's, from where a common vacuum level puts them.", "standard_errors": "Rough allowances for tied endings, a field in a slab, charge in r²SCAN's bands or a semimetal's gap on the k-mesh. They aren't statistical, and leave out the method's own error."}, "search": ["the learned potential PET-MAD, with D3's dispersion, relaxed 32 placings, and has a work of separation of 0.78 J/m² for this one", "Gd₃BiO₃ ends, before relaxing and in one cell of its face, in O, Gd₂Bi at 0.7 Å, GdO at 1.1 Å, O at 1.5 Å", "BiOI ends, before relaxing and in one cell of its face, in I, Bi at 1.8 Å", "the potential has no spin, and was given Y in place of Gd"], "other_endings": [], "bonding": "shortest distance across 3.30 Å (I–O, the film's atom first); contacts within 1.17 times their covalent radii and 0.7 Å of both atoms' shortest: I–Gd 6.5 per nm² at 3.31–3.80 Å", "structure": {"cell_A": [[3.935, 0.0, 0.0], [0.0, 11.794, 0.0], [0.0, 0.0, 53.76]], "symbols": "O Bi Gd Gd Gd O O O O Gd Gd Gd Bi O O Bi Gd Gd Gd O O O O Gd Gd Gd Bi O O Bi Gd Gd Gd O O O O Gd Gd Gd Bi O O Bi Gd Gd Gd O O O O Gd Gd Gd Bi O I Bi O O Bi I I Bi O O Bi I I Bi O O Bi I I Bi O O Bi I I Bi O O Bi I I Bi O O Bi I", "substrate_atoms": 56, "positions_from_the_learned_potential_A": [[3.93, 2.96, 6.96], [1.96, 8.06, 7.17], [3.93, 5.14, 7.58], [3.93, 10.63, 7.64], [1.97, 2.32, 7.77], [1.96, 11.75, 7.91], [1.97, 4.48, 8.29], [3.93, 5.83, 9.68], [3.93, 10.35, 9.84], [3.93, 7.99, 9.99], [1.96, 11.49, 10.33], [1.97, 5.07, 10.47], [0.0, 2.2, 10.45], [1.97, 7.56, 11.06], [1.97, 11.38, 12.52], [3.93, 4.95, 13.18], [1.97, 2.1, 13.2], [1.97, 7.51, 13.29], [0.0, 10.92, 13.56], [3.93, 8.6, 13.65], [0.0, 1.31, 13.99], [1.97, 2.69, 15.39], [1.97, 7.19, 15.73], [1.97, 4.87, 15.82], [3.93, 8.28, 16.09], [3.93, 1.89, 16.18], [1.97, 10.84, 16.2], [0.0, 4.41, 16.86], [3.93, 8.22, 18.32], [1.97, 1.79, 18.98], [0.0, 10.74, 18.99], [0.0, 4.35, 19.08], [1.97, 7.76, 19.36], [1.97, 5.45, 19.45], [1.97, 9.94, 19.78], [3.93, 11.33, 21.19], [0.0, 4.03, 21.52], [0.0, 1.71, 21.61], [1.97, 5.12, 21.88], [1.97, 10.53, 21.97], [0.0, 7.68, 21.99], [1.97, 1.25, 22.65], [1.98, 5.06, 24.08], [3.93, 10.38, 24.71], [1.99, 7.48, 24.76], [1.95, 1.15, 24.91], [0.02, 4.57, 25.17], [3.92, 2.24, 25.37], [0.03, 6.74, 25.49], [2.01, 8.09, 26.91], [1.95, 0.84, 27.23], [2.03, 10.27, 27.5], [3.91, 1.91, 27.68], [0.05, 7.42, 27.64], [1.92, 4.53, 27.87], [0.07, 9.58, 28.12], [1.75, 5.68, 46.8], [3.72, 3.72, 44.92], [3.72, 5.69, 43.67], [1.75, 3.72, 43.67], [1.75, 5.69, 42.43], [3.72, 3.72, 40.55], [1.75, 5.69, 37.24], [3.72, 3.72, 35.35], [3.72, 5.7, 34.1], [1.76, 3.71, 34.1], [1.75, 5.67, 32.89], [3.76, 3.7, 31.07], [1.75, 1.75, 46.8], [3.72, 11.58, 44.92], [3.72, 1.76, 43.67], [1.75, 11.58, 43.67], [1.75, 1.76, 42.43], [3.72, 11.58, 40.55], [1.75, 1.76, 37.24], [3.72, 11.58, 35.35], [3.72, 1.73, 34.09], [1.75, 11.55, 34.07], [1.76, 1.78, 32.88], [3.59, 11.75, 30.49], [1.75, 9.62, 46.8], [3.72, 7.65, 44.92], [3.72, 9.62, 43.67], [1.75, 7.65, 43.67], [1.75, 9.62, 42.43], [3.72, 7.65, 40.55], [1.75, 9.62, 37.24], [3.72, 7.65, 35.35], [3.71, 9.62, 34.02], [1.75, 7.69, 34.06], [1.74, 9.62, 32.89], [3.71, 7.59, 30.87]], "relaxed_positions_A": [[3.93, 2.96, 6.96], [1.96, 8.06, 7.17], [3.93, 5.14, 7.58], [3.93, 10.63, 7.64], [1.97, 2.32, 7.77], [1.96, 11.75, 7.91], [1.97, 4.48, 8.29], [3.93, 5.83, 9.68], [3.93, 10.35, 9.84], [3.93, 7.99, 9.99], [1.96, 11.49, 10.33], [1.97, 5.07, 10.47], [0.0, 2.2, 10.45], [1.97, 7.56, 11.06], [1.97, 11.38, 12.52], [3.93, 4.95, 13.18], [1.97, 2.1, 13.2], [1.97, 7.51, 13.29], [0.0, 10.92, 13.56], [3.93, 8.6, 13.65], [0.0, 1.31, 13.99], [1.97, 2.69, 15.39], [1.97, 7.19, 15.73], [1.97, 4.87, 15.82], [3.93, 8.28, 16.09], [3.93, 1.89, 16.18], [1.97, 10.84, 16.2], [0.0, 4.41, 16.86], [3.93, 8.22, 18.32], [1.97, 1.79, 18.98], [0.0, 10.74, 18.99], [0.0, 4.35, 19.08], [1.97, 7.76, 19.36], [1.97, 5.45, 19.45], [1.97, 9.94, 19.78], [3.93, 11.33, 21.19], [0.0, 4.03, 21.52], [0.0, 1.71, 21.61], [1.97, 5.12, 21.88], [1.97, 10.53, 21.97], [0.0, 7.68, 21.99], [1.97, 1.25, 22.65], [1.96, 5.03, 24.09], [3.93, 10.4, 24.76], [1.97, 7.58, 24.74], [1.96, 1.11, 24.92], [-0.0, 4.59, 25.15], [3.92, 2.24, 25.42], [0.0, 6.76, 25.51], [1.98, 8.11, 26.93], [1.95, 0.88, 27.32], [1.98, 10.29, 27.51], [3.92, 1.98, 27.68], [0.01, 7.4, 27.68], [1.94, 4.56, 27.86], [0.02, 9.59, 28.23], [1.77, 5.68, 46.84], [3.73, 3.71, 44.95], [3.73, 5.68, 43.71], [1.76, 3.72, 43.71], [1.76, 5.68, 42.47], [3.73, 3.72, 40.58], [1.76, 5.68, 37.28], [3.73, 3.72, 35.39], [3.73, 5.69, 34.14], [1.77, 3.71, 34.15], [1.76, 5.66, 32.91], [3.77, 3.69, 31.08], [1.77, 1.75, 46.84], [3.73, 11.58, 44.95], [3.73, 1.75, 43.71], [1.76, 11.58, 43.71], [1.76, 1.75, 42.47], [3.73, 11.58, 40.58], [1.76, 1.75, 37.28], [3.73, 11.58, 35.39], [3.73, 1.74, 34.15], [1.76, 11.55, 34.13], [1.77, 1.77, 32.9], [3.7, 11.68, 30.78], [1.77, 9.61, 46.84], [3.73, 7.65, 44.95], [3.73, 9.61, 43.71], [1.76, 7.65, 43.71], [1.76, 9.61, 42.47], [3.73, 7.65, 40.58], [1.76, 9.61, 37.28], [3.73, 7.65, 35.39], [3.73, 9.62, 34.09], [1.76, 7.68, 34.12], [1.76, 9.62, 32.91], [3.72, 7.6, 30.98]], "largest_force_eV_per_A": 0.05}, "notes_on_the_results": {"warnings": ["The slab of Gd₃BiO₃ carries a field. The values are less sure for that.", "The slab of BiOI carries a field. The values are less sure for that.", "The comparison with measurements had no search of the whole zone, and took every spin–orbit shift from r²SCAN, so it doesn't test how the edges of Gd₃BiO₃ and BiOI are found here."], "why_null": "Values of valence_offset_eV, conduction_offset_eV, interface_dipole_eV and alignment that aren't known to be sound are left out."}, "run_times": ["structure search with the learned potential PET-MAD and D3 (92 atoms): 115 s on 16 vCPUs (AMD EPYC).", "r²SCAN+rVV10 potentials and edges of a bulk crystal in our DFT code (14 atoms): 13 s on 16 vCPUs (Intel Xeon).", "HSE06 band edges of a bulk crystal in our DFT code (14 atoms): 165 s on 16 vCPUs (Intel Xeon).", "r²SCAN+rVV10 potentials and edges of a bulk crystal in our DFT code (6 atoms): 7 s on 16 vCPUs (AMD EPYC).", "HSE06 band edges of a bulk crystal in our DFT code (6 atoms): 9 s on 16 vCPUs (Intel Xeon).", "r²SCAN+rVV10 relaxation of a slab in our DFT code, 2 runs (56 to 92 atoms): 208 to 663 s each on 16 vCPUs (AMD EPYC).", "r²SCAN+rVV10 single point of a slab in our DFT code, 2 runs (56 to 92 atoms): 132 to 592 s each on 16 vCPUs (AMD EPYC).", "r²SCAN+rVV10 relaxation of a slab in our DFT code (36 atoms): 15 s on 16 vCPUs (AMD EPYC).", "r²SCAN+rVV10 single point of a slab in our DFT code (36 atoms): 10 s on 16 vCPUs (AMD EPYC).", "HSE06 band edges of Gd₃BiO₃, at listed points and over the zone, in our DFT code (14 atoms): 21 s on 16 vCPUs (Intel Xeon).", "HSE06 band edges of Gd₃BiO₃ over the zone, without and with spin–orbit coupling, each started from r²SCAN, in our DFT code (14 atoms): 670 s on 16 vCPUs (Intel Xeon).", "HSE06 band edges of BiOI, at listed points and over the zone, in our DFT code (6 atoms): 17 s on 16 vCPUs (Intel Xeon).", "HSE06 band edges of BiOI over the zone, without and with spin–orbit coupling, each started from r²SCAN, in our DFT code (6 atoms): 41 s on 16 vCPUs (Intel Xeon)."]}